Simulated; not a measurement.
{"material": "C2/c Bi₂Se₃O₁₀(100) on I4₁/a BaWO₄(112)", "family": "junctions of semiconductors and insulators", "design": {"substrate": "BaWO4", "film": "Bi2Se3O10", "fit": 1}, "method": "One abrupt interface between two stoichiometric slabs in vacuum, at 0 K, with the film strained to the substrate. Indices are on the axes of each space group's standard setting. Each crystal was relaxed beforehand in r²SCAN+rVV10 in VASP. The learned potential PET-MAD ranked its faces and endings, and with D3 chose the arrangement, and but for magnetic metals and some other magnets set the film's thinning and inner displacements and each slab's far face, which DFT holds as they are. r²SCAN+rVV10 in our DFT code (PAW, 480 eV, dipole correction) relaxed up to 6 Å on each side of the interface, and the same atoms of each slab alone, for up to three pairs of endings. The values are those of the pair with the highest work of separation less the cost of its two cuts, which is the potential's less what the bare slabs gain in DFT. Band edges are those of the unstrained bulk crystals in HSE06, plus any spin–orbit shift, lined up by the atoms' potentials in each slab's middle, and followed to the interface along any field there. The spin–orbit shifts of Bi₂Se₃O₁₀ are HSE06's own, on that build. They're how far the whole zone's edges move, against the mean potential, when the coupling is turned on. The spin–orbit shifts of BaWO₄ are from r²SCAN in VASP.", "check_against_measurements": {"summary": "The valence offsets were compared with published measurements on 103 pairs, whatever face was measured, and the conduction offsets on 40, many of them derived from measured gaps. They were 0.91 and 0.93 eV off (root mean square). Half of the valence offsets were within 0.38 eV, but 19 missed by over 1 eV, and the worst by 3.9 eV. Sorted afterwards, those with a face that is said to be made neutral by a partly filled plane, or with a warning of a field, did no better than predicting no change, and those with a gap of over 6 eV were about 1.2 eV off. The work and the dipole are unchecked. About a fifth of the library was added after this comparison: most of its magnets, ordered alloys and semimetals, every crystal of over 24 atoms, and those with Pr, Nd or a noble gas.", "properties": {"valence offset": {"bar": "missed, with a mean error in a change of 0.92 eV, against a bar of 0.35 and 1.76 for predicting no change", "least_change_taken_as_resolved": "0.95 eV"}, "conduction offset": {"bar": "missed, with a mean error in a change of 0.70 eV, against a bar of 0.35 and 1.42 for predicting no change", "least_change_taken_as_resolved": "0.95 eV"}}}, "known_limit": "Our DFT code often warns that a k-mesh, which is shifted off Γ, lacks the crystal's symmetry. For 107 bulk crystals with that warning, the HSE06 gaps were within 0.1 eV of VASP's. Its effect on the slabs is untested.", "warnings": ["Only those faces of Bi₂Se₃O₁₀ that have small cells were tried, so it may have one of lower energy.", "Nothing tests how far the two crystals would react in time, or whether this interface could be grown. Other faces, endings or oxygen contents can give very different values."], "caution": "Some of these results are doubtful; see the notes after them.", "substrate": {"formula": "BaWO4", "space_group": "I4_1/a", "lattice_lengths_A": [5.609, 5.609, 12.56], "face": "(112)", "cells_in_the_ending": 1, "outer_planes_before_relaxing": "O, O₂ at 1.0 Å, Ba₂W₂O at 1.7 Å, O at 1.9 Å (the cut goes through a plane of O₂, and leaves it partly filled, with O)", "on_the_relaxed_bare_face": "each element's outermost atom lies at a depth of 0.0 Å for O, 1.7 Å for W and 1.7 Å for Ba", "hse06_gap_eV": 6.22, "r2scan_rvv10_gap_without_spin_orbit_coupling_eV": 5.19, "spin_orbit_coupling_included": true, "bare_ionisation_energy_eV": 8.18, "bare_electron_affinity_eV": 1.96}, "film": {"formula": "Bi2Se3O10", "space_group": "C2/c", "lattice_lengths_A": [15.754, 7.417, 8.029], "face": "(100)", "cells_in_the_ending": 1, "outer_planes_before_relaxing": "O, SeO at 1.2 Å, O at 1.6 Å, O at 2.7 Å (the cut goes through a plane of Se₂O₄, and leaves it partly filled, with SeO₂)", "on_the_relaxed_bare_face": "each element's outermost atom lies at a depth of 0.0 Å for O, 0.8 Å for Se and 3.2 Å for Bi", "note": "The lattice lengths are the unstrained crystal's, and the bare levels the strained film's.", "hse06_gap_eV": 4.45, "r2scan_rvv10_gap_without_spin_orbit_coupling_eV": 3.95, "spin_orbit_coupling_included": true, "bare_ionisation_energy_eV": 9.15, "bare_electron_affinity_eV": 4.7}, "fit": "1 cell of Bi₂Se₃O₁₀(100) on 1 of BaWO₄(112), with [010] along [11-1], in 58.9 Å² and 162 atoms; the film is strained by +0.1% and −1.2% in the plane and +0.8% along its normal", "values": {"valence_offset_eV": 0.28, "conduction_offset_eV": -1.49, "work_of_separation_J_per_m2": 0.59, "shortest_distance_across_A": 2.46, "interface_dipole_eV": 1.25, "alignment": "straddling (type I), with the lower conduction edge in Bi₂Se₃O₁₀ and the higher valence edge in Bi₂Se₃O₁₀"}, "standard_errors": {}, "definitions": {"valence_offset_eV": "The film's valence edge less the substrate's.", "conduction_offset_eV": "The film's conduction edge less the substrate's.", "work_of_separation_J_per_m2": "The energy to part the interface into two relaxed slabs, with the film still strained.", "shortest_distance_across_A": "The shortest distance between an atom of the substrate and one of the film.", "interface_dipole_eV": "How far joining raises the film's levels against the substrate's, from where a common vacuum level puts them."}, "search": ["the learned potential PET-MAD, with D3's dispersion, relaxed 32 placings, and has a work of separation of 0.59 J/m² for this one", "BaWO₄ ends, before relaxing and in one cell of its face, in O, O₂ at 1.0 Å, Ba₂W₂O at 1.7 Å, O at 1.9 Å (the cut goes through a plane of O₂, and leaves it partly filled, with O)", "Bi₂Se₃O₁₀ ends, before relaxing and in one cell of its face, in O, SeO at 1.2 Å, O at 1.6 Å, O at 2.7 Å (the cut goes through a plane of Se₂O₄, and leaves it partly filled, with SeO₂)"], "other_endings": [], "bonding": "shortest distance across 2.46 Å (Bi–O, the film's atom first); contacts within 1.17 times their covalent radii and 0.7 Å of both atoms' shortest: Bi–O 1.7 per nm² at 2.46 Å, O–Ba 5.1 per nm² at 2.68–2.83 Å, Se–Ba 1.7 per nm² at 3.29 Å", "structure": {"cell_A": [[7.428, 0.0, 0.0], [0.0, 7.932, 0.0], [0.0, 0.0, 57.6]], "symbols": "O O O O Ba Ba W W O O O O O O O O Ba Ba W W O O O O O O O O Ba Ba W W O O O O O O O O Ba Ba W W O O O O O O O O Ba Ba W W O O O O O O O O Ba Ba W W O O O O O O Se O O Se Se O O Bi Bi O O O O O O O O Bi Bi O O Se Se O O O O Se Se O O O O Se Se O O Bi Bi O O O O O O O O Bi Bi O O Se Se O O O O Se Se O O O O Se Se O O Bi Bi O O O O O O O O Bi Bi O O Se Se O O Se O O", "substrate_atoms": 72, "positions_from_the_learned_potential_A": [[0.77, 6.3, 7.06], [4.79, 6.53, 7.85], [2.68, 0.56, 8.08], [5.35, 1.48, 8.39], [0.52, 1.81, 8.8], [4.35, 4.05, 8.73], [0.54, 5.86, 8.7], [4.26, 0.07, 8.68], [6.94, 4.37, 8.76], [2.14, 5.38, 9.38], [7.34, 7.3, 9.6], [2.76, 2.47, 10.34], [4.19, 7.62, 10.44], [7.0, 2.5, 11.2], [4.81, 4.38, 11.37], [0.03, 5.34, 11.87], [2.67, 5.97, 12.03], [6.38, 7.89, 12.07], [2.68, 2.0, 12.06], [6.39, 3.93, 12.07], [1.62, 0.58, 12.2], [4.28, 1.57, 12.74], [2.04, 3.41, 12.95], [4.87, 6.36, 13.69], [6.3, 3.56, 13.81], [1.7, 6.51, 14.55], [6.9, 0.41, 14.76], [2.14, 1.42, 15.24], [4.79, 1.98, 15.43], [1.07, 3.97, 15.43], [4.79, 5.95, 15.43], [1.07, 0.0, 15.43], [3.72, 4.53, 15.61], [6.39, 5.54, 16.09], [4.16, 7.37, 16.31], [6.99, 2.39, 17.04], [0.99, 7.52, 17.16], [3.82, 2.54, 17.9], [1.59, 4.38, 18.11], [4.26, 5.39, 18.59], [6.91, 5.95, 18.78], [3.19, 0.0, 18.78], [6.91, 1.98, 18.78], [3.19, 3.97, 18.78], [5.84, 0.56, 18.97], [1.08, 1.57, 19.45], [6.28, 3.41, 19.66], [1.68, 6.36, 20.4], [3.11, 3.56, 20.52], [5.94, 6.51, 21.25], [3.72, 0.44, 21.5], [6.4, 1.41, 22.03], [1.63, 2.01, 22.28], [5.35, 3.94, 22.23], [1.59, 5.94, 22.12], [5.32, 7.92, 22.16], [0.55, 4.51, 22.31], [3.2, 5.52, 22.74], [0.99, 7.34, 23.04], [3.69, 2.58, 23.87], [5.24, 7.45, 23.86], [0.72, 2.6, 24.99], [5.86, 4.43, 24.92], [0.96, 5.4, 25.63], [3.58, 5.71, 25.38], [0.09, 0.05, 25.5], [3.84, 1.98, 25.57], [7.33, 3.97, 25.83], [2.87, 0.47, 25.72], [5.57, 1.73, 25.86], [3.28, 3.3, 26.6], [7.1, 3.78, 27.58], [0.74, 1.64, 50.54], [2.82, 3.3, 49.87], [2.0, 1.94, 49.59], [2.97, 0.59, 49.35], [1.44, 1.98, 47.94], [5.71, 0.91, 47.99], [4.51, 4.8, 47.96], [6.09, 2.55, 47.78], [3.96, 6.38, 48.11], [0.4, 3.78, 47.06], [2.51, 7.85, 47.18], [6.85, 0.03, 47.09], [3.34, 4.07, 46.95], [5.78, 5.0, 46.74], [4.42, 0.9, 46.78], [0.75, 5.76, 45.48], [2.35, 1.75, 45.35], [7.32, 2.7, 45.28], [3.26, 6.61, 45.24], [6.25, 6.92, 45.14], [4.15, 3.05, 45.1], [0.56, 0.26, 44.43], [2.45, 4.23, 44.31], [1.01, 1.87, 44.26], [2.07, 5.89, 44.3], [5.35, 0.84, 43.79], [5.19, 4.82, 43.8], [7.04, 6.25, 42.72], [3.49, 2.27, 42.72], [6.12, 4.92, 42.43], [4.42, 0.95, 42.43], [3.5, 7.55, 42.14], [7.04, 3.59, 42.14], [5.19, 5.03, 41.06], [5.33, 1.07, 41.05], [2.1, 3.91, 40.62], [1.0, 7.87, 40.62], [2.5, 5.55, 40.59], [0.59, 1.58, 40.59], [4.17, 6.79, 39.74], [6.35, 2.83, 39.74], [3.32, 3.19, 39.65], [7.21, 7.16, 39.64], [2.26, 0.02, 39.38], [0.84, 3.99, 39.38], [4.56, 0.93, 38.15], [5.98, 4.89, 38.15], [3.5, 5.69, 37.88], [7.04, 1.72, 37.89], [2.64, 2.09, 37.79], [0.46, 6.05, 37.79], [4.32, 3.33, 36.94], [6.21, 7.3, 36.94], [4.71, 4.97, 36.91], [5.82, 1.01, 36.91], [1.63, 3.85, 36.47], [1.48, 7.82, 36.48], [3.33, 1.32, 35.39], [7.2, 5.28, 35.39], [2.4, 7.93, 35.11], [0.7, 3.95, 35.1], [7.21, 2.62, 34.81], [3.33, 6.6, 34.81], [1.48, 0.1, 33.74], [1.62, 4.07, 33.73], [5.87, 6.96, 33.22], [4.81, 3.05, 33.33], [6.28, 0.67, 33.01], [4.39, 4.68, 33.29], [0.58, 1.96, 32.43], [2.67, 5.82, 32.43], [6.9, 6.15, 32.11], [3.55, 2.29, 32.48], [6.04, 3.11, 32.04], [4.44, 7.16, 32.25], [1.02, 4.01, 30.82], [2.46, 7.85, 30.75], [0.04, 0.9, 30.46], [3.51, 4.73, 30.59], [6.51, 5.03, 30.25], [4.36, 1.13, 30.69], [0.66, 6.39, 29.53], [2.69, 2.37, 29.76], [1.2, 0.07, 29.54], [2.31, 4.0, 29.6], [5.26, 6.92, 29.68], [4.34, 0.9, 28.28], [4.59, 7.21, 28.17], [3.2, 6.38, 28.0], [5.67, 6.75, 27.03]], "relaxed_positions_A": [[0.77, 6.3, 7.06], [4.79, 6.53, 7.85], [2.68, 0.56, 8.08], [5.35, 1.48, 8.39], [0.52, 1.81, 8.8], [4.35, 4.05, 8.73], [0.54, 5.86, 8.7], [4.26, 0.07, 8.68], [6.94, 4.37, 8.76], [2.14, 5.38, 9.38], [7.34, 7.3, 9.6], [2.76, 2.47, 10.34], [4.19, 7.62, 10.44], [7.0, 2.5, 11.2], [4.81, 4.38, 11.37], [0.03, 5.34, 11.87], [2.67, 5.97, 12.03], [6.38, 7.89, 12.07], [2.68, 2.0, 12.06], [6.39, 3.93, 12.07], [1.62, 0.58, 12.2], [4.28, 1.57, 12.74], [2.04, 3.41, 12.95], [4.87, 6.36, 13.69], [6.3, 3.56, 13.81], [1.7, 6.51, 14.55], [6.9, 0.41, 14.76], [2.14, 1.42, 15.24], [4.79, 1.98, 15.43], [1.07, 3.97, 15.43], [4.79, 5.95, 15.43], [1.07, 0.0, 15.43], [3.72, 4.53, 15.61], [6.39, 5.54, 16.09], [4.16, 7.37, 16.31], [6.99, 2.39, 17.04], [0.99, 7.52, 17.16], [3.82, 2.54, 17.9], [1.59, 4.38, 18.11], [4.26, 5.39, 18.59], [6.91, 5.95, 18.78], [3.19, 0.0, 18.78], [6.91, 1.98, 18.78], [3.19, 3.97, 18.78], [5.84, 0.56, 18.97], [1.08, 1.57, 19.45], [6.28, 3.41, 19.66], [1.68, 6.36, 20.4], [3.11, 3.56, 20.52], [5.94, 6.51, 21.25], [3.74, 0.47, 21.51], [6.42, 1.41, 22.08], [1.64, 2.01, 22.23], [5.35, 3.94, 22.21], [1.59, 5.93, 22.11], [5.33, 7.92, 22.16], [0.56, 4.5, 22.34], [3.22, 5.53, 22.7], [1.02, 7.33, 23.06], [3.63, 2.67, 23.91], [5.22, 7.44, 23.86], [0.68, 2.71, 25.22], [5.84, 4.48, 24.97], [0.89, 5.49, 25.76], [3.51, 5.7, 25.33], [0.05, 0.12, 25.46], [3.8, 2.02, 25.59], [7.25, 4.08, 25.97], [2.82, 0.51, 25.68], [5.53, 1.76, 25.86], [3.26, 3.32, 26.66], [6.94, 3.95, 27.76], [0.74, 1.55, 50.45], [2.82, 3.21, 49.78], [2.0, 1.85, 49.5], [2.97, 0.51, 49.26], [1.44, 1.89, 47.85], [5.71, 0.83, 47.9], [4.51, 4.72, 47.87], [6.09, 2.47, 47.7], [3.96, 6.29, 48.02], [0.39, 3.69, 46.97], [2.51, 7.76, 47.09], [6.85, -0.05, 47.0], [3.34, 3.99, 46.86], [5.78, 4.92, 46.65], [4.42, 0.82, 46.69], [0.75, 5.67, 45.4], [2.35, 1.66, 45.26], [7.31, 2.62, 45.19], [3.26, 6.52, 45.15], [6.25, 6.83, 45.05], [4.15, 2.96, 45.01], [0.56, 0.18, 44.34], [2.45, 4.14, 44.22], [1.01, 1.78, 44.17], [2.07, 5.81, 44.21], [5.35, 0.76, 43.7], [5.19, 4.73, 43.71], [7.04, 6.17, 42.63], [3.49, 2.19, 42.63], [6.11, 4.84, 42.34], [4.42, 0.87, 42.34], [3.5, 7.46, 42.05], [7.04, 3.51, 42.05], [5.19, 4.95, 40.97], [5.33, 0.98, 40.96], [2.1, 3.82, 40.53], [1.0, 7.79, 40.53], [2.5, 5.46, 40.51], [0.59, 1.49, 40.5], [4.17, 6.71, 39.65], [6.35, 2.75, 39.65], [3.32, 3.11, 39.56], [7.21, 7.08, 39.55], [2.26, -0.06, 39.29], [0.84, 3.9, 39.29], [4.56, 0.84, 38.06], [5.98, 4.81, 38.06], [3.49, 5.6, 37.79], [7.04, 1.63, 37.8], [2.64, 2.0, 37.7], [0.46, 5.96, 37.7], [4.32, 3.25, 36.85], [6.21, 7.22, 36.85], [4.71, 4.89, 36.82], [5.82, 0.92, 36.82], [1.63, 3.76, 36.38], [1.48, 7.73, 36.39], [3.33, 1.24, 35.31], [7.2, 5.19, 35.31], [2.4, 7.84, 35.02], [0.7, 3.87, 35.01], [7.21, 2.54, 34.72], [3.32, 6.51, 34.72], [1.48, 0.02, 33.65], [1.62, 3.98, 33.64], [5.92, 6.86, 33.08], [4.82, 2.96, 33.25], [6.28, 0.59, 32.88], [4.38, 4.6, 33.24], [0.56, 1.87, 32.31], [2.7, 5.72, 32.32], [6.94, 6.08, 31.97], [3.54, 2.22, 32.4], [6.04, 3.03, 31.94], [4.46, 7.06, 32.14], [1.04, 3.96, 30.71], [2.46, 7.76, 30.66], [0.05, 0.85, 30.32], [3.54, 4.64, 30.49], [6.54, 4.92, 29.99], [4.37, 1.05, 30.65], [0.66, 6.35, 29.34], [2.72, 2.29, 29.69], [1.23, 0.02, 29.41], [2.34, 3.91, 29.5], [5.3, 6.86, 29.55], [4.32, 0.86, 28.21], [4.58, 7.18, 28.07], [3.2, 6.34, 27.93], [5.63, 6.74, 26.89]], "largest_force_eV_per_A": 0.113}, "notes_on_the_results": {"warnings": ["BaWO₄'s bare levels, and so the dipole, are those of its partly filled plane, and may be far from a real surface's. So may the line-up, where the crystals hardly bond.", "Bi₂Se₃O₁₀'s bare levels, and so the dipole, are those of its partly filled plane, and may be far from a real surface's. So may the line-up, where the crystals hardly bond.", "Alone, the slab of Bi₂Se₃O₁₀ has rearranged, moving an atom of O by 1.2 Å. Its bare levels are that slab's, and the work is measured against it.", "The comparison with measurements had no search of the whole zone, and took every spin–orbit shift from r²SCAN, so it doesn't test how the edges of Bi₂Se₃O₁₀ are found here."]}, "run_times": ["structure search with the learned potential PET-MAD and D3 (162 atoms): 608 s on 16 vCPUs (Intel Xeon).", "r²SCAN+rVV10 potentials and edges of a bulk crystal in our DFT code, 2 runs (12 to 30 atoms): 6 to 12 s each on 16 vCPUs (AMD EPYC).", "HSE06 band edges of a bulk crystal in our DFT code (12 atoms): 25 s on 16 vCPUs (Intel Xeon).", "HSE06 band edges of a bulk crystal in our DFT code (30 atoms): 10 s on 60 vCPUs (AMD EPYC).", "r²SCAN+rVV10 relaxation of a slab in our DFT code, 3 runs (72 to 162 atoms): 33 to 1,390 s each on 16 vCPUs (AMD EPYC, Intel Xeon).", "r²SCAN+rVV10 single point of a slab in our DFT code, 3 runs (72 to 162 atoms): 57 to 320 s each on 16 vCPUs (AMD EPYC, Intel Xeon).", "HSE06 band edges of BaWO₄, at listed points and over the zone, in our DFT code (12 atoms): 16 s on 16 vCPUs (AMD EPYC).", "HSE06 band edges of Bi₂Se₃O₁₀, at listed points and over the zone, in our DFT code (30 atoms): 31 s on 16 vCPUs (Intel Xeon).", "HSE06 band edges of Bi₂Se₃O₁₀ over the zone, without and with spin–orbit coupling, each started from r²SCAN, in our DFT code (30 atoms): 659 s on 16 vCPUs (Intel Xeon)."]}